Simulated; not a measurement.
{"series": "Adsorption of MoCl5 on monoclinic HfO₂(-111)", "what_changes": "how the surface is ended", "about": "These values are gathered from the members' own records, and the series may have further members that aren't given here. A pair of members is compared in the methods that have both. The methods disagree on it if two put it in opposite orders, each by more than any stated margin, and it's otherwise too close to tell if one is within that margin. Signs are counted likewise. A percentage is null where the mean size is within the margin. Agreement between methods doesn't show that they're right.", "quantities": [{"quantity": "adsorption energy, in eV", "methods_and_checks": ["Plane-wave PAW DFT, with one adsorbate in a periodic slab's cell. A learned potential proposed the poses, r²SCAN+rVV10 relaxed the best, and the other functionals took its lowest structure, which they relaxed again on metals and left as it was elsewhere, so another form may be lower in them. Each value is for the lowest structure found in which the adsorbate stays whole, counted from the clean slab and the free adsorbate, and is negative for binding. A member that reacted in every start, or in effect in its lowest structure, is missing. Reactions weren't searched for and no barrier was calculated, so a member with no remark on a lower product may be only metastable too. Members can also differ in their cell, as each one's coverage shows, and unlike surfaces in their slab's thickness and in how fully they're ended."], "members": [{"member": "bare monoclinic HfO₂(-111)", "note": "0.8 per nm²; Mo bonded to the surface's O at 1.80 Å; the search also met a lower product of a reaction, at -4.79 eV in r²SCAN+rVV10; its class is unchecked against measurements", "r²SCAN+rVV10": -3.59, "rev-vdW-DF2": -3.02, "RPBE-D3": -2.89, "HSE06-D3": -3.81, "ωB97M-V": -3.83}, {"member": "chlorinated monoclinic HfO₂(-111), with 2.3 terminal Cl and 6.9 bridging Cl per nm²", "note": "0.8 per nm²; Mo bonded to the surface's Cl at 2.80 Å; its class is unchecked against measurements", "r²SCAN+rVV10": -0.58, "rev-vdW-DF2": -0.48, "RPBE-D3": -0.46, "HSE06-D3": -0.82, "ωB97M-V": -0.65}, {"member": "fluorinated monoclinic HfO₂(-111), with 18.3 F per nm²", "note": "0.8 per nm²; Cl bonded to the surface's Hf at 2.45 Å, with 1 Mo–Cl bond much stretched, with 2 Hf–O and 3 Hf–F bonds of the slab opened; counted from a metastable form of the clean slab; its class is unchecked against measurements; its own record has a doubt", "r²SCAN+rVV10": -1.17, "rev-vdW-DF2": -0.99, "RPBE-D3": -1.13, "HSE06-D3": -1.37, "ωB97M-V": -1.31}, {"member": "hydroxylated monoclinic HfO₂(-111), with 2.3 terminal OH and 2.3 bridging OH per nm²", "note": "0.8 per nm²; Mo bonded to the surface's O at 1.74 Å, hydrogen-bonded, with 1 Mo–Cl bond much stretched, with 1 O–H bond of the slab opened; its class is unchecked against measurements; its own record has a doubt", "r²SCAN+rVV10": -3.17, "rev-vdW-DF2": -2.61, "RPBE-D3": -2.69, "HSE06-D3": -3.51, "ωB97M-V": -3.41}, {"member": "hydroxylated monoclinic HfO₂(-111), with 2.3 terminal OH, 2.3 bridging OH and 2.3 H₂O per nm²", "note": "0.8 per nm²; Mo bonded to the surface's O at 1.74 Å, hydrogen-bonded, with 1 Mo–Cl bond much stretched, with 1 O–H bond of the slab opened; its class is unchecked against measurements; its own record has a doubt", "r²SCAN+rVV10": -3.18, "rev-vdW-DF2": -2.64, "RPBE-D3": -2.66, "HSE06-D3": -3.55, "ωB97M-V": -3.37}], "agreement": {"margin": 0.05, "all methods": {"on_each_member's_sign": {"agree": 5, "disagree": 0}, "on_each_pair's_order": {"agree": 9, "disagree": 0, "too_close_to_tell": 1}}, "rev-vdW-DF2 against r²SCAN+rVV10": {"on_each_member's_sign": {"agree": 5, "disagree": 0}, "on_each_pair's_order": {"agree": 9, "disagree": 0, "too_close_to_tell": 1}, "mean_difference": 0.39, "mean_absolute_difference_as_percent_of_the_mean_size": 16.7, "mean_absolute_difference_in_changes_between_members_as_percent_of_their_mean_size": 16.4}, "RPBE-D3 against r²SCAN+rVV10": {"on_each_member's_sign": {"agree": 5, "disagree": 0}, "on_each_pair's_order": {"agree": 9, "disagree": 0, "too_close_to_tell": 1}, "mean_difference": 0.372, "mean_absolute_difference_as_percent_of_the_mean_size": 15.9, "mean_absolute_difference_in_changes_between_members_as_percent_of_their_mean_size": 21.4}, "HSE06-D3 against r²SCAN+rVV10": {"on_each_member's_sign": {"agree": 5, "disagree": 0}, "on_each_pair's_order": {"agree": 9, "disagree": 0, "too_close_to_tell": 1}, "mean_difference": -0.274, "mean_absolute_difference_as_percent_of_the_mean_size": 11.7, "mean_absolute_difference_in_changes_between_members_as_percent_of_their_mean_size": 5.7}, "ωB97M-V against r²SCAN+rVV10": {"on_each_member's_sign": {"agree": 5, "disagree": 0}, "on_each_pair's_order": {"agree": 9, "disagree": 0, "too_close_to_tell": 1}, "mean_difference": -0.176, "mean_absolute_difference_as_percent_of_the_mean_size": 7.5, "mean_absolute_difference_in_changes_between_members_as_percent_of_their_mean_size": 5.5}}}]}